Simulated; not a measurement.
{"formula": "LaNi2Au", "space_group": "Pmma", "property": "orbital make-up of the electronic states", "method": {"name": "r²SCAN, with Löwdin's projections of the states", "program": "our DFT code", "known_error": "In our tests on 61 crystals, our DFT code and VASP agreed within 0.05 eV on a centre and 1 point on a share nine times in ten, but another choice of orbitals often changes a share by 10 to 60% of itself, and typically moves a centre by 0.1 eV, or by 0.3 for an early metal's d and 0.7 for a metal's p."}, "notes": ["Our DFT code projects the states on free atoms' orbitals, made orthogonal by Löwdin's method, and our own script averages over energy, so counts and shares are approximate.", "A shell's centre is the mean energy of the middle 80% of its filled states, over all its element's atoms, and its marks are the means around their 10% and 90% points. Its count includes its share of the bonds, so a formally empty shell has one too.", "Energies are from the Fermi level, and states are counted down to −12 eV, or −17 for La 5d. A shell may have gaps between its marks, so its centre is a mean and needn't be a level. Weight in a distant band can pull a mark far out, and the centre too.", "Densities of states are of both spins, and are converged to about 5%, except beside narrow peaks and in dips. Those at the Fermi level are averaged over about 0.1 eV, so beside a steep edge they take in its tail.", "The rest of the states lies in shells that aren't named, such as most elements' outer s, or in no orbital, as between the atoms. Most metals' empty p shells aren't projected on, so their neighbours' counts and shares take in part of that weight.", "The d shell of La is wide enough to take in part of the neighbours' states, so its weight in the filled states and at the Fermi level can be too high.", "The f shell of La is empty in the free atom, so its count is mixed in from other states, and its weight in the filled states and at the Fermi level depends much on the projection.", "These states are calculated without spin–orbit coupling, which would split Au 5d."], "values": {"filled_shells": {"La 5d": {"electrons_per_atom": 2.4, "centre_eV": -2.85, "lower_mark_eV": -5.6, "upper_mark_eV": -0.6}, "La 4f": {"electrons_per_atom": 0.2, "centre_eV": -2.19, "lower_mark_eV": -4.9, "upper_mark_eV": -0.6}, "Ni 3d": {"electrons_per_atom": 8.9, "centre_eV": -1.75, "lower_mark_eV": -3.4, "upper_mark_eV": -0.6}, "Au 5d": {"electrons_per_atom": 9.6, "centre_eV": -4.97, "lower_mark_eV": -5.6, "upper_mark_eV": -3.5}}, "states_at_the_fermi_level_per_eV_per_atom": 0.48, "mean_states_per_eV_per_atom_in_ranges_from_the_fermi_level": {"−1.5 to 0 eV": 1.56, "−0.3 to 0 eV": 0.49, "0 to 0.3 eV": 0.6, "0 to 1.5 eV": 0.65}, "shares_at_the_fermi_level_percent": {"Ni 3d": 53, "La 5d": 23, "Au 5d": 3, "La 4f": 2, "the rest": 18}, "states_at_the_fermi_level_per_eV_per_atom_of_its_element": {"La 5d": 0.44, "La 4f": 0.046, "Ni 3d": 0.52, "Au 5d": 0.059}}, "structure": {"cell": {"a": 4.967, "b": 4.069, "c": 7.057}, "sites": [["La", "2e", 0.25, 0, 0.2971], ["Ni", "2b", 0, 0.5, 0], ["Ni", "2e", 0.25, 0, 0.9178], ["Au", "2f", 0.25, 0.5, 0.6634]], "relaxed_in": "r²SCAN", "starting_structure": "a guess, made by putting other elements into another crystal's structure, and relaxing or resizing it with learned potentials"}, "ground_state": {"method": "r²SCAN", "program": "our DFT code", "energy_above_hull_meV_per_atom": 0, "magnetic_order": "none"}, "notes_on_the_results": {"notes": ["Within 1.5 eV of the Fermi level the density of states, per eV and atom and averaged over about 0.1 eV, is highest (2.52) at −0.75 eV. It stays above half of that from −2.48 to −0.53 eV, which reaches beyond those 1.5 eV. Within 1.5 eV of the Fermi level it is lowest (0.45) at −0.05 eV."]}, "run_times": {"this_property": ["Our DFT code, r²SCAN single point with density of states (8 atoms, 315 k-points, 2,080-point k-mesh for the density of states): 24 s on 16 vCPUs (AMD EPYC)."]}}